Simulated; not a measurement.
{"reaction": "SiCl3(CH2CH2CH3) + SiH3OSiOSiH3 → SiCl(OSiH3)2(SiCl2(CH2CH2CH3))", "site": "SiH3OSiOSiH3 stands for a twofold Si, which is a silylene. The surface is silica.", "what": "Insertion. It breaks Si–Cl, and makes Si–Si and Si–Cl.", "about": "In area-selective deposition, unwanted growth often starts at a few sites or flaws of the surface that should stay bare. This is one first reaction at such a site, of a precursor, a fragment of one, an inhibitor, a co-reactant or a by-product. The second reactant is a small molecule that stands for one site of a surface, and its other groups only cap the bonds that would go on into the solid. It's free in the gas, so it lacks the solid's stiffness, crowding and neighbouring sites, and a cap that bends round and binds can set a value or a trend. Each molecule is taken as a monomer, though some dimerise, as many of Al's do. The entropies and rates are those of two free molecules, so they don't give a chance of sticking to a surface. The reaction was listed by rule, so the same pair may react faster in another way, and its molecules may never have been made. A complex may be held by a cap, and needn't be the lowest. Formulas show which atoms were joined at the start, and no multiple bonds.", "method": {"program": "PySCF 2.15.1, in Gaussian basis sets with density fitting. Elements beyond Kr have scalar-relativistic core potentials, and lighter ones no relativity.", "search": "The learned potential OrbMol-v2 searched each molecule's shapes, conformers and spins. It sought the path from random guesses with the bonds half made, and by drawing the free molecules together, and followed each saddle down on both sides. Isomers of one complex are taken to interconvert freely.", "structures": "The lowest few forms of each molecule and the lowest path's saddles were relaxed in ωB97X-D3(BJ), in def2-TZVP with def2-SVP on C and H. So were that path's intermediates, and the reactants' complex and the deepest one where the potential binds them by over 34 kJ/mol, in one whole spin. That functional also gave the harmonic vibrations (by finite differences), the dipoles, the Mayer bond orders and the Hirshfeld charges, whose free atoms are spherical, spin-restricted Hartree–Fock ones.", "energies": "Single points on those structures in def2-TZVPD, with no counterpoise correction. ωB97M-V is the main method, and each molecule has the spin that is lowest in it. Open shells are unrestricted, and so is a singlet saddle, pair's complex or molecule with a partly filled d shell, where ωB97X-D3(BJ) finds that lower. Those states were tested for stability only in that functional, from which the others start. The d⁰ molecules of Cr, Ru and Os were tested too, unless a doubt says otherwise, but are taken as open shells only where all four functionals prefer that by 8 kJ/mol or more, since exact exchange favours it. Other singlet molecules are restricted and untested. r²SCAN has no exact exchange, and usually puts barriers too low. Spin–orbit coupling is left out, but for the levels of free O, OH and halogen atoms, which are from separate first-order PBE0 runs in our DFT code.", "thermal_terms": "Ideal gases at 1 bar, of rigid rotors with unscaled harmonic vibrations, each in one conformer. The entropy of modes under about 100 cm⁻¹ is damped by Grimme's formula. All the methods share these terms.", "rates": "Transition-state theory from the free reactants over each saddle, with Eckart's tunnelling. That is in series with their meeting, as hard spheres 5 Å across, and with the products' parting, by detailed balance with such a meeting (or for a single product, with its falling apart at kT/h). They're forward rates, in the limit of high pressure, with any complex in a steady state. An error of 10 kJ/mol changes one eightfold at 300 °C. The shared entropies' error can be tenfold too, and isn't in the spread."}, "known_errors": ["Against measurements on small molecules, ωB97M-V missed three of our five marks. Its reaction enthalpies are off by 7 kJ/mol on average (8%) in 27 cases with no transition metal, which passed, and by 20 (24%) in 14 with one, which missed. Its 16 rates of abstraction are off threefold on average, which passed. Its 12 other rates are off twentyfold, and their changes between like cases by 106%, which missed. The worst are its only two of transition metals: Ti(NMe2)4 with NH3 is ten million times too slow, for no known reason, and Fe(CO)4 with H2, which changes spin, 20,000 times too fast. Its 20 activation energies are off by 7 kJ/mol (42%), which missed. In that order CCSD(T), which lacks that Ti case, is off by 6%, 16%, elevenfold, eightfold and 21%. Four more cases have no calculated rate. Nearly all the rates are of silanes and germanes, and none is of Mo, W, Ru, Rh or Ir, nor of an exchange between centres, a silylation, an addition to an oxo or a transfer of O.", "In 47 random cases with a rate, most of them small, a separate search from other random starts gave one over ten times higher in 1 (2%), by 300,000 times, and over ten times lower in 2.", "DFT refines only the potential's lowest saddle for a stage, unless that fails. ", "No site's model was checked against a measurement on a surface. So a small difference between two sites may be chance."], "molecules": {"SiCl3(CH2CH2CH3)": {"spin": "singlet", "reacting_bonds": ["Si–Cl 2.04 Å, order 1.20"], "charges_e": ["Si +0.36"], "dipole_D": 2.25, "symmetry_number": 1}, "SiH3OSiOSiH3": {"spin": "singlet", "dipole_D": 1.32, "symmetry_number": 2}, "SiCl(OSiH3)2(SiCl2(CH2CH2CH3))": {"spin": "singlet", "reacting_bonds": ["Si–Si 2.32 Å, order 0.90", "Si–Cl 2.07 Å, order 1.11"], "charges_e": ["Si +0.27", "Si +0.40"], "dipole_D": 1.74, "symmetry_number": 1}}, "the_parted_bond_in_the_product": "Si–Cl 3.51 Å, order 0.03", "reaction_enthalpy_at_298_K_kJ_mol": {"ωB97M-V": -133.9, "PW6B95-D3(BJ)": -147.2, "PBE0-D3(BJ)": -162.2, "r²SCAN-D4": -161.7, "range": "28.3 kJ/mol, 19% of their mean size", "signs": "agree"}, "of_which_zero_point_kJ_mol": 6.9, "reaction_entropy_at_298_K_J_mol_K": -182.2, "ωB97M-V_reaction_free_energy_at_1_bar_kJ_mol": {"100 °C": -64.9, "200 °C": -45.2, "300 °C": -25.6, "400 °C": -5.9}, "paths": [{"whole_spin": "singlet", "tries": 224, "path": "The lowest found. A lower one may exist.", "stages": [{"saddle_between": "the reactants' complex and the product, by descents in DFT", "imaginary_mode_cm-1": "155i", "enthalpy_over_the_free_reactants_at_298_K_kJ_mol": {"ωB97M-V": 53.2, "PW6B95-D3(BJ)": 42.3, "PBE0-D3(BJ)": 32.8, "r²SCAN-D4": 33.2, "range": "20.4 kJ/mol, 51% of their mean size", "signs": "agree"}, "of_which_zero_point_kJ_mol": 2.4, "entropy_at_298_K_J_mol_K": -181.4, "parting": ["Si–Cl 2.15 Å, order 0.94"], "forming": ["Si–Si 2.57 Å, order 0.66", "Si–Cl 2.89 Å, order 0.19"], "charge_on_the_first_reactants_atoms_e": -0.15, "structure_Å": "C 0.00 0.00 0.00; H 0.49 -0.43 0.89; H -0.58 -0.80 -0.49; H 0.79 0.31 -0.70; C -0.90 1.18 0.38; H -1.65 0.85 1.11; H -0.29 1.95 0.89; C -1.59 1.80 -0.84; H -2.21 1.05 -1.35; H -0.84 2.14 -1.58; Si -2.71 3.27 -0.51; Cl -1.24 4.58 0.32; Cl -4.06 2.36 0.82; Cl -3.28 3.63 -2.50; Si -4.67 5.28 3.04; H -5.84 4.37 3.07; H -3.44 4.57 3.45; H -4.91 6.44 3.93; O -4.48 5.87 1.50; Si -3.98 5.44 0.03; O -3.94 6.78 -0.87; Si -3.45 7.34 -2.35; H -4.38 6.85 -3.40; H -2.07 6.88 -2.62; H -3.49 8.82 -2.29"}]}], "rates": {"°C": [100, 200, 300, 400], "log10_rate_constant_cm3_per_molecule_and_s": {"ωB97M-V": [-23.5, -21.8, -20.7, -19.9], "PW6B95-D3(BJ)": [-21.9, -20.6, -19.7, -19.1], "PBE0-D3(BJ)": [-20.6, -19.5, -18.8, -18.3], "r²SCAN-D4": [-20.7, -19.6, -18.9, -18.4], "range": [2.9, 2.3, 1.9, 1.6]}, "ωB97M-V_log10_chance_per_collision": [-13.9, -12.3, -11.2, -10.5], "ωB97M-V_limited_at_300_°C_by": "a saddle", "ωB97M-V_tunnelling_factor_at_the_highest_saddle": [1.0, 1.0, 1.0, 1.0]}, "run_times": ["search over shapes, conformers and spins, with the learned potential OrbMol-v2, 2 runs (11 to 14 atoms): 45 to 52 s each on 4 vCPUs (AMD EPYC).", "ωB97X-D3(BJ) relaxations and vibrations, and single points in four functionals, in PySCF, 2 runs (11 to 14 atoms): 528 to 578 s each on 8 vCPUs (AMD EPYC).", "search over shapes, conformers and spins, with the learned potential OrbMol-v2 (25 atoms): 167 s on 16 vCPUs (AMD EPYC).", "ωB97X-D3(BJ) relaxations and vibrations, and single points in four functionals, in PySCF (25 atoms): 5,649 s on 16 vCPUs (AMD EPYC).", "search for a reaction's path, with the learned potential OrbMol-v2, 2 runs (25 atoms): 1,053 to 1,067 s each on 16 vCPUs (AMD EPYC).", "ωB97X-D3(BJ) saddle search and vibrations, and single points in four functionals, in PySCF (25 atoms): 8,719 s on 16 vCPUs (AMD EPYC)."]}